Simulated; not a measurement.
{"material": "P6₃/mmc Ti(10-10) on P4₂/m PdS(001)", "family": "metals on semiconductors and insulators", "design": {"substrate": "PdS", "film": "Ti", "fit": 1}, "method": "One abrupt interface between two stoichiometric slabs in vacuum, at 0 K, with the film strained to the substrate. Indices are on the axes of each space group's standard setting. Each crystal was relaxed beforehand in r²SCAN+rVV10 in VASP. The learned potential PET-MAD ranked its faces and endings, and with D3 chose the arrangement, and but for magnetic metals and some other magnets set the film's thinning and inner displacements and each slab's far face, which DFT holds as they are. r²SCAN+rVV10 in our DFT code (PAW, 480 eV, dipole correction) relaxed up to 6 Å on each side of the interface, and the same atoms of each slab alone, for up to three pairs of endings. The values are those of the pair with the highest work of separation less the cost of its two cuts, which is the potential's less what the bare slabs gain in DFT. Band edges are those of the unstrained bulk crystals in HSE06, plus any spin–orbit shift from r²SCAN in VASP, lined up by the atoms' potentials in each slab's middle, and followed to the interface along any field there.", "check_against_measurements": {"summary": "The barriers were compared with published measurements on 249 pairs, whatever face was measured and with a pair's two barriers related by its measured gap, and were 0.45 eV off for electrons and 0.53 for holes (root mean square), with the largest misses on wide gaps. Their differences between two substrates under one metal beat predicting none, though for electrons only narrowly without the gaps of over 5 eV, but those between two metals on one substrate didn't: they were 0.44 eV off against 0.38, though 70% of those measured at 0.2 eV or more had the right sign. The works were compared with those of 62 pairs, mostly from liquid drops on ceramics or glass and then raised by 28% (the median by which the solid metals' calculated surface energies exceed their liquids' measured surface tensions), and were 0.76 J/m² too high on average, most of all on nitrides, SiC and diamond, and their differences were worse than predicting none (1.04 against 0.54 J/m²). The dipole is unchecked. Where two metals' barriers were calculated to differ by 0.65 eV or more, the measured difference was typically a third of that, so a ranking of metals is the calculation's, and may not hold in real contacts. The 25 electron barriers that were calculated at 0.6 eV or less, with 1.5 eV or more for holes, were 0.5 eV too low on average. About a fifth of the library was added after this comparison: most of its magnets, ordered alloys and semimetals, every crystal of over 24 atoms, and those with Pr, Nd or a noble gas. Eleven electron barriers with those metals, seven of them Cr's, were then 0.77 eV off, or 0.43 without Cr on BN, which was 2.2 eV too low. Three more were stopped unfinished.", "properties": {"electron barrier": {"bar": "missed, with an error in a change of substrate of 0.63 eV, against a bar of 0.40 and 1.31 for predicting no change", "least_change_taken_as_resolved": "0.65 eV"}, "hole barrier": {"bar": "missed, with an error in a change of substrate of 0.80 eV, against a bar of 0.40 and 1.71 for predicting no change", "least_change_taken_as_resolved": "0.8 eV"}}, "failed": {"a barrier's change between two metals on one substrate": "an error of 0.44 eV, against a bar of 0.40 and 0.38 for predicting no change", "work of separation": "an error in a change of 1.04 J/m², against a bar of 0.45 and 0.54 for predicting no change"}}, "known_limit": "Against measurements of liquid metals on crystals with a gap, this method's works of separation did worse than predicting no change. They are those of ideal, clean faces, and can be many times the measured ones, above all on diamond, SiC and nitrides.", "warnings": ["Nothing tests how far the two crystals would react in time, or whether this interface could be grown. Other faces, endings or oxygen contents can give very different values."], "caution": "Some of these results are doubtful; see the notes after them.", "substrate": {"formula": "PdS", "space_group": "P4_2/m", "lattice_lengths_A": [6.448, 6.448, 6.615], "face": "(001)", "cells_in_the_ending": 2, "outer_planes_before_relaxing": "Pd₃, Pd₂S₈ at 1.7 Å", "on_the_relaxed_bare_face": "each element's outermost atom lies at a depth of 0.0 Å for Pd and 0.3 Å for S", "hse06_gap_eV": 0.88, "r2scan_rvv10_gap_without_spin_orbit_coupling_eV": 0.17, "spin_orbit_coupling_included": true, "bare_ionisation_energy_eV": 6.24, "bare_electron_affinity_eV": 5.36}, "film": {"formula": "Ti", "space_group": "P6_3/mmc", "lattice_lengths_A": [2.93, 2.93, 4.638], "face": "(10-10)", "cells_in_the_ending": 1, "outer_planes_before_relaxing": "Ti, Ti at 0.8 Å, Ti at 2.5 Å", "note": "The lattice lengths are the unstrained crystal's, and the bare levels the strained film's.", "bare_work_function_eV": 4.02}, "fit": "6 cells of Ti(10-10) on 2 of PdS(001), with [0001] along [110], in 83.1 Å² and 172 atoms; the film is strained by +3.7% and −1.7% in the plane and −1.4% along its normal", "values": {"electron_barrier_eV": -0.15, "hole_barrier_eV": 1.03, "work_of_separation_J_per_m2": 4.57, "shortest_distance_across_A": 2.29, "interface_dipole_eV": -1.19}, "standard_errors": {"electron_barrier_eV": 0.2, "hole_barrier_eV": 0.2, "interface_dipole_eV": 0.2}, "definitions": {"electron_barrier_eV": "The substrate's conduction edge less the Fermi level.", "hole_barrier_eV": "The Fermi level less the substrate's valence edge.", "work_of_separation_J_per_m2": "The energy to part the interface into two relaxed slabs, with the film still strained.", "shortest_distance_across_A": "The shortest distance between an atom of the substrate and one of the film.", "interface_dipole_eV": "How far joining raises the film's levels against the substrate's, from where a common vacuum level puts them.", "standard_errors": "Rough allowances for tied endings, a field in a slab, charge in r²SCAN's bands or a semimetal's gap on the k-mesh. They aren't statistical, and leave out the method's own error."}, "search": ["the learned potential PET-MAD, with D3's dispersion, relaxed 32 placings, and has a work of separation of 4.85 J/m² for this one", "PdS(001) is made neutral by a partly filled outer plane, and ends, before relaxing and in 2 cells of its face, in Pd₃, Pd₂S₈ at 1.7 Å", "Ti ends, before relaxing and in one cell of its face, in Ti, Ti at 0.8 Å, Ti at 2.5 Å"], "other_endings": [], "bonding": "shortest distance across 2.29 Å (Ti–S, the film's atom first); contacts within 1.17 times their covalent radii and 0.7 Å of both atoms' shortest: Ti–S 28.9 per nm² at 2.29–2.98 Å, Ti–Pd 20.4 per nm² at 2.53–2.96 Å", "structure": {"cell_A": [[6.448, 6.448, 0.0], [-6.448, 6.448, 0.0], [0.0, 0.0, 48.0]], "symbols": "Pd Pd Pd S S S S Pd Pd S S S S Pd Pd Pd Pd Pd Pd S S S S Pd Pd S S S S Pd Pd Pd Pd Pd Pd S S S S Pd Pd S S S S Pd Pd Pd Pd Pd Pd S S S S Pd Pd S S S S Pd Pd Pd Pd Pd Pd S S S S Pd Pd S S S S Pd Pd Pd Pd Pd Pd S S S S Pd Pd S S S S Pd Pd Pd Pd Pd Pd S S S S Pd Pd S S S S Pd Pd Pd Ti Ti Ti Ti Ti Ti Ti Ti Ti Ti Ti Ti Ti Ti Ti Ti Ti Ti Ti Ti Ti Ti Ti Ti Ti Ti Ti Ti Ti Ti Ti Ti Ti Ti Ti Ti Ti Ti Ti Ti Ti Ti Ti Ti Ti Ti Ti Ti Ti Ti Ti Ti Ti Ti Ti Ti Ti Ti Ti Ti", "substrate_atoms": 112, "positions_from_the_learned_potential_A": [[3.25, 3.26, 7.69], [-2.42, 5.81, 7.33], [-3.04, 3.17, 7.75], [2.31, 5.37, 7.92], [-1.88, 7.77, 8.2], [-4.46, 5.19, 8.05], [4.33, 7.51, 8.02], [-0.01, 0.05, 8.15], [0.21, 6.35, 8.08], [1.32, 1.99, 8.31], [-1.2, 10.93, 8.31], [1.33, 8.43, 8.31], [-0.84, 4.19, 7.76], [0.03, 9.65, 9.83], [3.51, 4.94, 9.89], [-3.45, 8.02, 9.95], [0.0, 3.24, 9.75], [-3.1, 4.89, 9.93], [3.01, 7.95, 9.92], [-1.2, 10.89, 11.39], [1.19, 2.03, 11.37], [-1.25, 4.44, 11.32], [1.23, 8.42, 11.4], [-6.44, 6.45, 11.56], [-0.01, 6.42, 11.53], [-1.98, 7.68, 11.71], [1.99, 5.21, 11.67], [4.48, 7.67, 11.71], [-4.46, 5.21, 11.72], [3.22, 6.45, 13.2], [1.66, 3.43, 13.2], [-1.66, 9.47, 13.2], [-3.22, 6.45, 13.2], [1.66, 9.87, 13.2], [-1.66, 3.02, 13.2], [1.98, 5.2, 14.71], [-1.98, 7.69, 14.71], [-4.46, 5.2, 14.71], [4.46, 7.69, 14.71], [0.0, 0.0, 14.85], [0.0, 6.45, 14.85], [1.25, 1.98, 14.99], [-1.25, 10.91, 14.99], [1.25, 8.43, 14.99], [-1.25, 4.46, 14.99], [-0.0, 9.67, 16.5], [3.43, 4.79, 16.5], [-3.43, 8.11, 16.5], [0.0, 3.22, 16.5], [-3.02, 4.79, 16.5], [3.02, 8.11, 16.5], [-1.25, 10.91, 18.02], [1.25, 1.98, 18.02], [-1.25, 4.46, 18.02], [1.25, 8.43, 18.02], [0.0, 0.0, 18.16], [0.0, 6.45, 18.16], [-1.98, 7.69, 18.3], [1.98, 5.2, 18.3], [4.46, 7.69, 18.3], [-4.46, 5.2, 18.3], [3.22, 6.45, 19.81], [1.66, 3.43, 19.81], [-1.66, 9.47, 19.81], [-3.22, 6.45, 19.81], [1.66, 9.87, 19.81], [-1.66, 3.02, 19.81], [1.98, 5.2, 21.33], [-1.98, 7.69, 21.33], [-4.46, 5.2, 21.33], [4.46, 7.69, 21.33], [0.0, 0.0, 21.46], [0.0, 6.45, 21.46], [1.25, 1.98, 21.6], [-1.25, 10.91, 21.6], [1.25, 8.43, 21.6], [-1.25, 4.46, 21.6], [-0.0, 9.67, 23.12], [3.43, 4.79, 23.12], [-3.43, 8.11, 23.12], [0.0, 3.22, 23.12], [-3.02, 4.79, 23.12], [3.02, 8.11, 23.12], [-1.22, 10.97, 24.53], [1.27, 2.05, 24.64], [-1.26, 4.43, 24.64], [1.23, 8.4, 24.61], [0.0, 0.07, 24.79], [-0.01, 6.43, 24.85], [-1.99, 7.71, 24.99], [1.98, 5.21, 24.96], [4.35, 7.63, 24.99], [-4.42, 5.27, 24.95], [2.96, 6.44, 26.59], [1.9, 3.46, 26.44], [-1.68, 9.64, 26.31], [-3.06, 6.27, 26.49], [1.46, 9.95, 26.33], [-1.88, 3.01, 26.39], [2.05, 5.19, 28.99], [-1.96, 7.09, 28.47], [-4.91, 5.74, 29.61], [3.55, 8.06, 28.27], [-5.6, 5.84, 27.35], [0.39, 6.7, 28.3], [1.7, 1.8, 28.05], [-1.31, 11.46, 27.83], [0.6, 9.04, 28.35], [-0.86, 4.06, 28.33], [-2.53, 9.59, 28.91], [-0.59, 1.45, 28.34], [-3.34, 4.3, 28.49], [-3.94, 4.73, 40.67], [-0.18, 10.64, 39.94], [-5.01, 5.81, 38.29], [5.19, 5.27, 37.58], [-3.94, 4.74, 35.83], [-0.18, 10.65, 35.08], [-5.0, 5.83, 33.32], [5.21, 5.24, 32.56], [-3.79, 4.58, 31.2], [-0.2, 10.68, 29.92], [-0.72, 7.95, 40.67], [-3.4, 7.41, 39.94], [-1.79, 9.03, 38.29], [1.97, 2.05, 37.58], [-0.71, 7.96, 35.83], [-3.4, 7.42, 35.08], [-1.89, 9.09, 33.28], [1.87, 2.11, 32.58], [-0.83, 8.13, 30.54], [-3.54, 7.52, 30.25], [-1.79, 2.58, 40.67], [1.97, 8.49, 39.94], [-2.87, 3.66, 38.29], [0.9, 9.57, 37.58], [-1.79, 2.59, 35.83], [1.97, 8.5, 35.08], [-2.87, 3.65, 33.41], [0.83, 9.48, 32.5], [-1.8, 2.67, 30.41], [2.0, 8.51, 30.09], [1.43, 5.8, 40.67], [-1.25, 5.27, 39.94], [0.36, 6.88, 38.29], [-2.33, 6.34, 37.58], [1.44, 5.81, 35.83], [-1.25, 5.27, 35.08], [0.4, 6.89, 33.39], [-2.21, 6.43, 32.55], [1.21, 6.05, 31.02], [-1.35, 5.43, 30.15], [0.36, 0.43, 40.67], [4.12, 6.34, 39.94], [-0.72, 1.51, 38.29], [3.05, 7.42, 37.58], [0.36, 0.44, 35.83], [4.12, 6.35, 35.08], [-0.71, 1.48, 33.42], [3.25, 7.39, 32.31], [0.09, 0.61, 30.98], [4.09, 6.18, 29.64], [3.58, 3.66, 40.67], [0.9, 3.12, 39.94], [2.51, 4.74, 38.29], [-0.18, 4.19, 37.58], [3.58, 3.67, 35.83], [0.9, 3.12, 35.08], [2.44, 4.82, 33.42], [-0.21, 4.09, 32.4], [3.29, 3.96, 31.15], [0.92, 3.22, 29.78]], "relaxed_positions_A": [[3.25, 3.26, 7.69], [-2.42, 5.81, 7.33], [-3.04, 3.17, 7.75], [2.31, 5.37, 7.92], [-1.88, 7.77, 8.2], [-4.46, 5.19, 8.05], [4.33, 7.51, 8.02], [-0.01, 0.05, 8.15], [0.21, 6.35, 8.08], [1.32, 1.99, 8.31], [-1.2, 10.93, 8.31], [1.33, 8.43, 8.31], [-0.84, 4.19, 7.76], [0.03, 9.65, 9.83], [3.51, 4.94, 9.89], [-3.45, 8.02, 9.95], [0.0, 3.24, 9.75], [-3.1, 4.89, 9.93], [3.01, 7.95, 9.92], [-1.2, 10.89, 11.39], [1.19, 2.03, 11.37], [-1.25, 4.44, 11.32], [1.23, 8.42, 11.4], [-6.44, 6.45, 11.56], [-0.01, 6.42, 11.53], [-1.98, 7.68, 11.71], [1.99, 5.21, 11.67], [4.48, 7.67, 11.71], [-4.46, 5.21, 11.72], [3.22, 6.45, 13.2], [1.66, 3.43, 13.2], [-1.66, 9.47, 13.2], [-3.22, 6.45, 13.2], [1.66, 9.87, 13.2], [-1.66, 3.02, 13.2], [1.98, 5.2, 14.71], [-1.98, 7.69, 14.71], [-4.46, 5.2, 14.71], [4.46, 7.69, 14.71], [0.0, 0.0, 14.85], [0.0, 6.45, 14.85], [1.25, 1.98, 14.99], [-1.25, 10.91, 14.99], [1.25, 8.43, 14.99], [-1.25, 4.46, 14.99], [0.0, 9.67, 16.5], [3.43, 4.79, 16.5], [-3.43, 8.11, 16.5], [0.0, 3.22, 16.5], [-3.02, 4.79, 16.5], [3.02, 8.11, 16.5], [-1.25, 10.91, 18.02], [1.25, 1.98, 18.02], [-1.25, 4.46, 18.02], [1.25, 8.43, 18.02], [0.0, 0.0, 18.16], [0.0, 6.45, 18.16], [-1.98, 7.69, 18.3], [1.98, 5.2, 18.3], [4.46, 7.69, 18.3], [-4.46, 5.2, 18.3], [3.22, 6.45, 19.81], [1.66, 3.43, 19.81], [-1.66, 9.47, 19.81], [-3.22, 6.45, 19.81], [1.66, 9.87, 19.81], [-1.66, 3.02, 19.81], [1.98, 5.2, 21.33], [-1.98, 7.69, 21.33], [-4.46, 5.2, 21.33], [4.46, 7.69, 21.33], [0.0, 0.0, 21.46], [0.0, 6.45, 21.46], [1.25, 1.98, 21.6], [-1.25, 10.91, 21.6], [1.25, 8.43, 21.6], [-1.25, 4.46, 21.6], [0.0, 9.67, 23.12], [3.43, 4.79, 23.12], [-3.43, 8.11, 23.12], [0.0, 3.22, 23.12], [-3.02, 4.79, 23.12], [3.02, 8.11, 23.12], [-1.23, 10.97, 24.54], [1.27, 2.04, 24.64], [-1.27, 4.42, 24.66], [1.23, 8.39, 24.6], [-0.0, 0.07, 24.77], [-0.02, 6.42, 24.8], [-2.0, 7.7, 25.01], [1.97, 5.23, 24.93], [4.36, 7.63, 25.01], [-4.41, 5.28, 24.96], [2.89, 6.46, 26.59], [1.84, 3.5, 26.39], [-1.73, 9.64, 26.3], [-3.08, 6.26, 26.52], [1.52, 9.92, 26.29], [-1.83, 2.98, 26.43], [2.16, 4.98, 29.22], [-1.96, 7.11, 28.59], [-4.8, 5.77, 29.58], [3.62, 8.01, 28.36], [-5.58, 5.78, 27.35], [0.5, 6.52, 28.58], [1.71, 1.91, 28.09], [-1.35, 11.49, 27.75], [0.71, 8.86, 28.23], [-0.93, 4.09, 28.42], [-2.36, 9.52, 28.97], [-0.54, 1.41, 28.4], [-3.48, 4.11, 28.6], [-3.99, 4.69, 40.84], [-0.22, 10.6, 40.11], [-5.06, 5.77, 38.46], [5.15, 5.23, 37.75], [-3.98, 4.7, 36.0], [-0.22, 10.61, 35.25], [-4.99, 5.78, 33.49], [5.22, 5.18, 32.72], [-3.87, 4.59, 31.3], [-0.03, 10.64, 29.6], [-0.76, 7.92, 40.84], [-3.45, 7.38, 40.11], [-1.84, 9.0, 38.46], [1.92, 2.01, 37.75], [-0.76, 7.93, 36.0], [-3.45, 7.38, 35.25], [-1.94, 9.02, 33.48], [1.8, 2.09, 32.65], [-0.8, 8.11, 30.69], [-3.53, 7.57, 30.38], [-1.84, 2.54, 40.84], [1.92, 8.45, 40.11], [-2.91, 3.62, 38.46], [0.85, 9.53, 37.75], [-1.83, 2.55, 36.0], [1.93, 8.46, 35.25], [-2.94, 3.6, 33.53], [0.76, 9.53, 32.64], [-1.83, 2.6, 30.54], [1.99, 8.37, 30.18], [1.38, 5.77, 40.84], [-1.3, 5.23, 40.11], [0.31, 6.85, 38.46], [-2.37, 6.31, 37.75], [1.39, 5.78, 36.0], [-1.3, 5.24, 35.25], [0.42, 6.88, 33.48], [-2.25, 6.36, 32.7], [1.26, 5.88, 31.21], [-1.43, 5.37, 30.26], [0.31, 0.39, 40.84], [4.07, 6.3, 40.11], [-0.76, 1.47, 38.46], [3.0, 7.38, 37.75], [0.31, 0.4, 36.0], [4.08, 6.31, 35.25], [-0.74, 1.42, 33.53], [3.22, 7.34, 32.44], [0.11, 0.45, 31.04], [4.14, 6.1, 29.67], [3.53, 3.62, 40.84], [0.85, 3.08, 40.11], [2.46, 4.7, 38.46], [-0.22, 4.16, 37.75], [3.54, 3.63, 36.0], [0.85, 3.09, 35.25], [2.44, 4.77, 33.57], [-0.28, 4.08, 32.62], [3.4, 3.84, 31.27], [0.87, 3.13, 29.92]], "largest_force_eV_per_A": 0.048}, "notes_on_the_results": {"warnings": ["Alone, the slab of PdS has states deep in its gap, as a face that isn't fully reconstructed does. Its bare levels, the dipole and the work may therefore be far from a real surface's, and so may the line-up where the crystals hardly bond.", "The Fermi level has reached r²SCAN's own conduction band, whose carriers hold it back, so the barriers are less sure. The edges are read just behind the relaxed atoms.", "A negative barrier's size isn't reliable, since the edges were corrected after the charge had settled, and the k-mesh misses the band's extremum. It means that there is little or no barrier, and that the other is about the gap.", "The joined cell has rearranged, moving an atom of Pd in PdS by 2.7 Å, and another search could end elsewhere.", "Alone, the slab of PdS has rearranged, moving an atom of Pd by 2.1 Å. Its bare levels are that slab's, and the work is measured against it."]}, "run_times": ["structure search with the learned potential PET-MAD and D3 (172 atoms): 681 s on 16 vCPUs (AMD EPYC).", "r²SCAN+rVV10 potentials and edges of a bulk crystal in our DFT code (16 atoms): 8 s on 16 vCPUs (Intel Xeon).", "HSE06 band edges of a bulk crystal in our DFT code (16 atoms): 10 s on 16 vCPUs (AMD EPYC).", "r²SCAN+rVV10 relaxation of a slab in our DFT code, 3 runs (60 to 172 atoms): 104 to 1,257 s each on 16 vCPUs (Intel Xeon).", "r²SCAN+rVV10 single point of a slab in our DFT code (172 atoms): 577 s on 60 vCPUs (Intel Xeon).", "r²SCAN+rVV10 single point of a slab in our DFT code, 2 runs (60 to 112 atoms): 130 to 222 s each on 16 vCPUs (Intel Xeon)."]}